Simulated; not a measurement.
{"formula": "Sr8Sc", "space_group": "I4/mmm", "property": "Bader charges", "method": {"name": "r²SCAN, with Bader's analysis of the density", "program": "our DFT code", "known_error": "In our tests on over 100 crystals, our DFT code's and VASP's mean charges of an element differed by 0.01 e in the median, and by about 0.3 e at most, in perchlorates, where our DFT code's match a calculation with all the electrons."}, "notes": ["Sites are numbered by element in the order of the structure's list, and are given only where an element's atoms differ by 0.05 e or more.", "A Bader charge is not an oxidation state: in a salt it's usually smaller, and in an alloy it also counts how the atoms share the space.", "Our own script averages the atoms' charges, and gives any maximum of the density on a bond between two like atoms of a non-metal or metalloid to those atoms.", "Electrons between the atoms, as in an electride, count as an atom's unless the density has a maximum there.", "The remaining notes are on the crystal's structure and ground state.", "r²SCAN can give a metal moments that are too large, or that the real one lacks, and can choose the wrong order."], "structure": {"cell": {"a": 12.399, "c": 6.102}, "sites": [["Sc", "2a", 0, 0, 0], ["Sr", "8h", 0.3436, 0.3436, 0], ["Sr", "8i", 0.3221, 0, 0]], "relaxed_in": "r²SCAN", "starting_structure": "a guess, made by putting other elements into a known structure and scaling its cell"}, "values": {"mean_charges_e": {"Sr": 0.33, "Sc": -2.64}, "charges_of_unlike_sites_e": {"Sr1": 0.29, "Sr2": 0.37}, "mean_basin_volumes_Å3": {"Sc": 92.6, "Sr": 47.1}}, "ground_state": {"method": "r²SCAN", "program": "our DFT code", "energy_above_hull_meV_per_atom": 130, "magnetic_order": "antiferromagnetic"}, "run_times": {"this_property": ["Our DFT code, r²SCAN single point with Bader charges (18 atoms, 90 k-points, spin-polarised): 1.8 min on 16 vCPUs (AMD EPYC)."]}}